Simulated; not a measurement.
{"material": "ScPtGa", "structure_type": "space group Pnma", "space_group": "Pnma (62)", "method": "Plane-wave PAW DFT, on a perfect, fully ordered crystal. r²SCAN, PBEsol and RPBE each relaxed it at 0 K within its space group, and searched its primitive cell for a lower electronic or magnetic state. Each keeps its own lattice. The main method is r²SCAN, whose lattice and moments any further method takes, with no such search. Spin–orbit coupling is left out unless it's named. The values are thermal means at 295 K over the interpolated bands' Fermi surface, of both spins. ρλ is the resistivity times the mean free path if every state has the same path, and at equal specularity and reflection a lower one usually means that walls and grain boundaries cost less. Its mean is that of the mean conductivity. The ballistic conductance is per area of the named plane. Sheets are counted in the double-zone scheme where the space group sticks bands together. A separate HSE06 run did search for a lower state, and the doubts give its result. These values have no lab check of their own.", "conventional_cell_by_method": {"r²SCAN": {"a_A": 6.3662, "b_A": 4.3359, "c_A": 7.506}, "PBEsol": {"a_A": 6.2665, "b_A": 4.3255, "c_A": 7.4889}, "RPBE": {"a_A": 6.453, "b_A": 4.401, "c_A": 7.6338}}, "primitive_cell_in_r²SCAN": {"vectors_A": [[6.3662, 0.0, 0.0], [0.0, 4.3359, 0.0], [0.0, 0.0, 7.506]], "fractional_sites": [["Sc", 0.0103, 0.25, 0.2071], ["Sc", 0.4897, 0.75, 0.7071], ["Sc", 0.9897, 0.75, 0.7929], ["Sc", 0.5103, 0.25, 0.2929], ["Pt", 0.2674, 0.25, 0.9072], ["Pt", 0.2326, 0.75, 0.4072], ["Pt", 0.7326, 0.75, 0.0928], ["Pt", 0.7674, 0.25, 0.5928], ["Ga", 0.1855, 0.25, 0.5781], ["Ga", 0.3145, 0.75, 0.0781], ["Ga", 0.8145, 0.75, 0.4219], ["Ga", 0.6855, 0.25, 0.9219]]}, "by_method": {"r²SCAN": {"rho_lambda_1e-16_ohm_m2": {"along a": 9.64, "along b": 13.5, "along c": 22.9, "mean": 13.5}, "ballistic_conductance_1e15_S_m2": {"(001)": 0.389, "(100)": 0.647, "(010)": 0.534, "(110)": 0.613, "(101)": 0.594, "(011)": 0.508, "(111)": 0.58, "mean over all planes": 0.554}, "area_of_both_spins_per_A2": 22.6, "mean_speed_1e5_m_s": 6.0, "states_per_eV_and_atom": 0.437}, "PBEsol": {"rho_lambda_1e-16_ohm_m2": {"along a": 9.27, "along b": 13.2, "along c": 23.0, "mean": 13.2}, "ballistic_conductance_1e15_S_m2": {"(001)": 0.39, "(100)": 0.669, "(010)": 0.544, "(110)": 0.631, "(101)": 0.612, "(011)": 0.516, "(111)": 0.597, "mean over all planes": 0.568}, "area_of_both_spins_per_A2": 23.1, "mean_speed_1e5_m_s": 5.72, "states_per_eV_and_atom": 0.456}, "RPBE": {"rho_lambda_1e-16_ohm_m2": {"along a": 9.96, "along b": 13.9, "along c": 23.6, "mean": 14.0}, "ballistic_conductance_1e15_S_m2": {"(001)": 0.377, "(100)": 0.628, "(010)": 0.517, "(110)": 0.592, "(101)": 0.575, "(011)": 0.493, "(111)": 0.561, "mean over all planes": 0.537}, "area_of_both_spins_per_A2": 21.9, "mean_speed_1e5_m_s": 5.45, "states_per_eV_and_atom": 0.488}, "r²SCAN with spin–orbit coupling": {"rho_lambda_1e-16_ohm_m2": {"along a": 10.0, "along b": 14.6, "along c": 27.3, "mean": 14.7}, "ballistic_conductance_1e15_S_m2": {"(001)": 0.334, "(100)": 0.609, "(010)": 0.498, "(110)": 0.57, "(101)": 0.555, "(011)": 0.463, "(111)": 0.536, "mean over all planes": 0.511}, "area_of_both_spins_per_A2": 20.8, "mean_speed_1e5_m_s": 5.62, "states_per_eV_and_atom": 0.431}, "LAK": {"rho_lambda_1e-16_ohm_m2": {"along a": 9.78, "along b": 13.8, "along c": 22.9, "mean": 13.7}, "ballistic_conductance_1e15_S_m2": {"(001)": 0.387, "(100)": 0.636, "(010)": 0.525, "(110)": 0.603, "(101)": 0.587, "(011)": 0.5, "(111)": 0.57, "mean over all planes": 0.546}, "area_of_both_spins_per_A2": 22.3, "mean_speed_1e5_m_s": 6.19, "states_per_eV_and_atom": 0.421}, "TASK": {"rho_lambda_1e-16_ohm_m2": {"along a": 9.9, "along b": 14.1, "along c": 22.6, "mean": 13.9}, "ballistic_conductance_1e15_S_m2": {"(001)": 0.388, "(100)": 0.629, "(010)": 0.514, "(110)": 0.595, "(101)": 0.582, "(011)": 0.492, "(111)": 0.563, "mean over all planes": 0.541}, "area_of_both_spins_per_A2": 22.0, "mean_speed_1e5_m_s": 6.55, "states_per_eV_and_atom": 0.395}, "HSE06": {"rho_lambda_1e-16_ohm_m2": {"along a": 9.86, "along b": 14.4, "along c": 22.3, "mean": 13.9}, "ballistic_conductance_1e15_S_m2": {"(001)": 0.387, "(100)": 0.627, "(010)": 0.505, "(110)": 0.592, "(101)": 0.584, "(011)": 0.484, "(111)": 0.561, "mean over all planes": 0.539}, "area_of_both_spins_per_A2": 22.0, "mean_speed_1e5_m_s": 7.27, "states_per_eV_and_atom": 0.353}}, "mean_rho_lambda": {"range_across_methods_as_percent_of_their_mean": 11.0, "over_copper's_in_the_same_functional": {"r²SCAN": 2.06, "PBEsol": 2.03, "RPBE": 2.02, "r²SCAN with spin–orbit coupling": 2.23, "LAK": 2.08, "TASK": 2.11, "HSE06": 2.11}}, "sheets_in_r²SCAN_at_0_K_with_at_least_1_percent_of_the_area": [{"copies": 1, "form": "open", "percent_of_the_area": 41.0, "mean_speed_1e5_m_s": 5.89}, {"copies": 1, "form": "open", "percent_of_the_area": 38.0, "mean_speed_1e5_m_s": 5.74}, {"copies": 1, "form": "open", "percent_of_the_area": 9.0, "mean_speed_1e5_m_s": 3.65}, {"copies": 2, "form": "closed, around holes", "percent_of_the_area": 12.0, "mean_speed_1e5_m_s": 8.64}], "percent_of_the_projected_states_within_0.1_eV_of_the_Fermi_level_in_r²SCAN": {"Sc s": 1, "Sc p": 2, "Sc d": 43, "Pt s": 2, "Pt p": 4, "Pt d": 15, "Ga s": 2, "Ga p": 30}, "notes_on_the_results": {"doubts": ["In HSE06 the program warned of a possible lower state, with a gap or unpaired spins, though true metals can get that warning too. A search of the primitive cell found none."]}, "run_times": ["r²SCAN relaxation of the crystal, with a search for lower electronic states, in the DFT code (12 atoms): 296 s on 32 vCPUs (AMD EPYC).", "PBEsol relaxation of the crystal, with a search for lower electronic states, in the DFT code (12 atoms): 143 s on 32 vCPUs (AMD EPYC 9755).", "RPBE relaxation of the crystal, with a search for lower electronic states, in the DFT code (12 atoms): 172 s on 32 vCPUs (AMD EPYC).", "r²SCAN Fermi surface, in the DFT code (12 atoms): 115 s on 16 vCPUs (AMD EPYC 9755).", "PBEsol Fermi surface, in the DFT code (12 atoms): 21 s on 16 vCPUs (AMD EPYC).", "RPBE Fermi surface, in the DFT code (12 atoms): 44 s on 16 vCPUs (AMD EPYC).", "r²SCAN with spin–orbit coupling Fermi surface, in the DFT code (12 atoms): 124 s on 16 vCPUs (AMD EPYC).", "LAK Fermi surface, in the DFT code (12 atoms): 26 s on 16 vCPUs (AMD EPYC).", "TASK Fermi surface, in the DFT code (12 atoms): 29 s on 16 vCPUs (AMD EPYC).", "HSE06 Fermi surface, in the DFT code (12 atoms): 185 s on 16 vCPUs (Intel Xeon).", "HSE06 Fermi surface after a search for lower electronic states, in the DFT code (12 atoms): 284 s on 16 vCPUs (AMD EPYC)."]}